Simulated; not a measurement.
{"formula": "Rb2RaBr4", "space_group": "I-42d", "property": "orbital make-up of the electronic states", "method": {"name": "r²SCAN+rVV10, with Löwdin's projections of the states", "program": "our DFT code", "known_error": "In our tests on 61 crystals, our DFT code and VASP agreed within 0.05 eV on a centre and 1 point on a share nine times in ten, but another choice of orbitals often changes a share by 10 to 60% of itself, and typically moves a centre by 0.1 eV, or by 0.3 for an early metal's d and 0.7 for a metal's p."}, "notes": ["Our DFT code projects the states on free atoms' orbitals, made orthogonal by Löwdin's method, and our own script averages over energy, so counts and shares are approximate.", "A shell's centre is the mean energy of the middle 80% of its filled states, over all its element's atoms, and its marks are the means around their 10% and 90% points. Its count includes its share of the bonds, so a formally empty shell has one too.", "Energies are from the valence-band top, and states are counted down to −17 eV. A shell may have gaps between its marks, so its centre is a mean and needn't be a level. Weight in a distant band can pull a mark far out, and the centre too.", "The shares of the highest filled and the lowest empty state are means over any states that are degenerate with them. Those within 0.3 eV can differ, since a flatter band nearby can outweigh that state.", "The empty d shell of Ra is projected on for the shares, and not for the counts.", "The d shell of Ra is wide enough to take in part of the neighbours' states, so its weight in the filled states can be too high.", "These states are calculated without spin–orbit coupling, which would split Br 4p and Rb 4p.", "The remaining notes are on the crystal's structure and ground state.", "Nearly all the compounds of Ra from which the hull is built are copies of like elements' compounds, so a missing competing phase is likelier than usual.", "The gap of a halide in r²SCAN+rVV10 is typically 25 to 35% too narrow, by our tests.", "With spin–orbit coupling a gap in r²SCAN+rVV10 is usually too narrow, so it needn't be nearer the real one than the gap without."], "caution": "Some of these results are doubtful; see the notes after them.", "values": {"filled_shells": {"Rb 4p": {"electrons_per_atom": 6.0, "centre_eV": -8.94, "lower_mark_eV": -9.0, "upper_mark_eV": -8.9}, "Br 4p": {"electrons_per_atom": 5.8, "centre_eV": -0.84, "lower_mark_eV": -1.6, "upper_mark_eV": -0.2}}, "shares_within_0.3_eV_of_the_valence_band_top_percent": {"Br 4p": 97, "Ra 6d": 1, "the rest": 2}, "shares_within_0.3_eV_of_the_conduction_band_bottom_percent": {"Br 4p": 2, "Ra 6d": 1, "the rest": 97}, "shares_of_the_highest_filled_state_percent": {"Br 4p": 98, "the rest": 2}, "shares_of_the_lowest_empty_state_percent": {"the rest": 99}}, "structure": {"cell": {"a": 10.029, "c": 10.081}, "sites": [["Rb", "8d", 0.3833, 0.25, 0.125], ["Ra", "4a", 0, 0, 0], ["Br", "16e", 0.0725, 0.1766, 0.2938]], "relaxed_in": "r²SCAN+rVV10", "starting_structure": "a guess, made by putting other elements into another crystal's structure, with its cell estimated from like compounds, by learned potentials and a fit to DFT's volumes"}, "ground_state": {"method": "r²SCAN+rVV10", "program": "our DFT code", "energy_above_hull_meV_per_atom": 0, "magnetic_order": "none"}, "notes_on_the_results": {"notes": ["The highest energy at which Rb 4p holds most of the states is −8.87 eV, and the next band begins 6.90 eV above that.", "The rest of the states lies in shells that aren't named, such as most elements' outer s, or in no orbital, as between the atoms. At the conduction-band bottom it is so large that the named shells are a poor description. Most metals' empty p shells aren't projected on, so their neighbours' counts and shares take in part of that weight."]}, "run_times": {"this_property": ["Our DFT code, r²SCAN+rVV10 single point with density of states, 2 runs (14 atoms, 4×4×4 k-mesh, 8×8×8 k-mesh for the density of states): 71 to 74 s each on 16 vCPUs (Intel Xeon).", "Of these, the runs added for the analysis of the shells (methods run: r²SCAN+rVV10) used 20 vCPU-minutes.", "Of these, the runs added for the analysis of the band edges (methods run: r²SCAN+rVV10) used 19 vCPU-minutes.", "A calculation may also rest on runs that weren't added for it."]}}